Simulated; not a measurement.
{"formula": "Rb6ScS4", "space_group": "P6_3mc", "property": "Bader charges", "method": {"name": "r²SCAN+rVV10, with Bader's analysis of the density", "program": "our DFT code", "known_error": "In our tests on over 100 crystals, our DFT code's and VASP's mean charges of an element differed by 0.01 e in the median, and by about 0.3 e at most, in perchlorates, where our DFT code's match a calculation with all the electrons."}, "notes": ["Sites are numbered by element in the order of the structure's list, and are given only where an element's atoms differ by 0.05 e or more.", "A Bader charge is not an oxidation state: in a salt it's usually smaller, and in an alloy it also counts how the atoms share the space.", "Our own script averages the atoms' charges, and gives any maximum of the density on a bond between two like atoms of a non-metal or metalloid to those atoms.", "Electrons between the atoms, as in an electride, count as an atom's unless the density has a maximum there."], "caution": "The crystal's structure or ground state is in some doubt; see the notes after the results.", "structure": {"cell": {"a": 10.568, "c": 7.891}, "sites": [["Rb", "6c", 0.1349, 0.8651, 0], ["Rb", "6c", 0.4693, 0.5307, 0.3069], ["Sc", "2b", "1/3", "2/3", 0.7062], ["S", "2b", "1/3", "2/3", 0.0179], ["S", "6c", 0.207, 0.793, 0.6036]], "relaxed_in": "r²SCAN+rVV10", "starting_structure": "a guess, made by putting other elements into another crystal's structure, and relaxing or resizing it with learned potentials"}, "values": {"mean_charges_e": {"Rb": 0.72, "Sc": 1.76, "S": -1.47}, "charges_of_unlike_sites_e": {"Rb1": 0.67, "Rb2": 0.78}, "mean_basin_volumes_Å3": {"Rb": 32.3, "Sc": 11.5, "S": 41.4}, "electrons_outside_the_atoms_per_formula_unit": 0.24}, "ground_state": {"method": "r²SCAN+rVV10", "program": "our DFT code", "energy_above_hull_meV_per_atom": 0, "magnetic_order": "none"}, "notes_on_the_results": {"notes": ["The density has maxima away from the nuclei, whose 0.24 electrons per formula unit belong to no atom.", "The basins leave out 3% of the cell, where the density is under 0.001 electrons per bohr³ or belongs to no atom.", "The remaining notes are on the crystal's structure and ground state.", "The ground state's bands, in r²SCAN+rVV10, touch or overlap only slightly, and that functional can close a real gap."]}, "run_times": {"this_property": ["Our DFT code, r²SCAN+rVV10 single point with Bader charges (22 atoms, 175 k-points): 42 s on 16 vCPUs (Intel Xeon)."]}}